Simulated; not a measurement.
{"title": "Ordered monolayers of R–NH₂ (R = phenyl) on bare Co(0001)", "method": "Plane-wave PAW DFT in VASP 6.6.1, at 0 K with no vibrations. rev-vdW-DF2 relaxed the structures, and r²SCAN+rVV10, optB88-vdW and BEEF-vdW are single points on those. The three vdW-DFs use VASP's recommended PAW datasets at 500 eV, and r²SCAN+rVV10 harder ones at 600 eV. The single points have real-space projectors, a dipole correction and on a metal a finer mesh of k-points than the relaxations. Smearing is Gaussian, of 0.15 eV on a metal and otherwise 0.03, and energies are extrapolated to none. At each density, rigid molecules with extended chains were packed from random starts, the learned potential PET-MAD-S with D3 relaxed and varied the best of those, and DFT relaxed the lowest few. The free molecule is the lowest of up to four conformers, with its chain extended. Further searches started with a ring lying flat on the face, and at each density also with an upright molecule beside it. That one was free to leave the face. The face is a ferromagnet, with collinear spins.", "known_errors": "This kind of calculation missed our marks against measured monolayers, each of which was compared at its measured density, or else at the one with the lowest energy per molecule. For 33 layers the change of work function was off by 0.5 to 0.6 eV (69 to 87%, by the functional), mostly too negative, which is about as poor as guessing one value. Only 8 of those were measured from a clean face, and there rev-vdW-DF2 was off by 0.4 eV (56%). The tilts of 22 were off by 23° (109%), mostly too large. The thicknesses of 13 were off by 18%, and the densities of 18 by 19%, both mostly too small. The energies are unchecked. A second, harder search of 55 random layers found a packing over 0.1 eV lower for 3 of them, by up to 0.3 eV (16%). It moved their changes of work function, which depend strongly on the packing, by about 0.14 eV (12%) on average, and by up to 1.6 eV. Finer k-points moved 16 layers' energies by at most 0.02 eV (0.3% on average). The layer is a perfect crystal with at most three molecules in its cell, on a flat face. So small a cell can space the heads unevenly, which overstates a layer's crowding. A real layer has disordered chains, domains and pinholes, and may rebuild the face, as thiolates do on Cu, Ag and Au by binding adatoms. The search started from the stated form of the head, with acidic protons free to move, so another form may be lower. No barrier to forming the layer, or to its falling apart, was calculated. The energies leave out the entropy that a gas loses on binding, and any solvent, so they don't by themselves say which density forms. ", "face": {"name": "bare Co(0001)", "made": "The slab was cut from the bulk crystal, with 4 atomic layers. The lowest 2 are held at the bulk's places. It keeps the lattice constants of r²SCAN+rVV10, and was relaxed again in each layer's own cell."}, "molecule": {"formula": "C₆H₇N", "smiles": "Nc1ccccc1", "R": "phenyl"}, "equation": "R–NH₂ → RNH₂*", "notation": "* marks what is on the face, and a negative energy is downhill from the clean face and the gas. A tilt is from the face's normal, and the thickness runs from the clean face's highest atom to each molecule's highest, both other than H, and is averaged over the cell's molecules. The change of work function is that of the vacuum level over the face, against that under the slab. The change of moment is the whole cell's spin less the clean slab's, and is uncertain by about 0.2 μB, a third of a thiolate's.", "layers": [{"molecules_per_nm²": 4.76, "area_per_molecule_Å²": 21.0, "molecules_in_the_cell": 2, "k_points": "7×7, and 5×5 in r²SCAN+rVV10", "energy_of_the_equation_per_molecule_eV": {"rev-vdW-DF2": -1.15, "r²SCAN+rVV10": -0.95, "optB88-vdW": -1.12, "BEEF-vdW": -0.29}, "energy_per_area_in_rev-vdW-DF2_eV_per_nm²": -5.5, "change_of_work_function_eV": {"rev-vdW-DF2": -2.77, "r²SCAN+rVV10": -2.88, "optB88-vdW": -2.74, "BEEF-vdW": -2.61}, "change_of_moment_per_molecule_μB": {"rev-vdW-DF2": -1.4, "r²SCAN+rVV10": -0.6, "optB88-vdW": -1.5, "BEEF-vdW": -1.3}, "work_function_of_the_clean_slab_eV": {"rev-vdW-DF2": 5.23, "r²SCAN+rVV10": 5.11, "optB88-vdW": 5.24, "BEEF-vdW": 5.14}, "tilt_of_each_tail_degrees": [89, 75], "thickness_Å": 4.2, "each_molecule's_bonds_to_the_face_Å": ["C–Co 2.05, C–Co 2.06, C–Co 2.06, C–Co 2.07, C–Co 2.07, N–Co 2.10, C–Co 2.11", "none"], "packings_relaxed_with_the_potential": 80, "DFT's_other_packings_above_it_eV_per_molecule": [0.39], "doubts": ["Some of these results are doubtful; see the notes after them."], "notes_on_the_results": {"doubts": ["Not every molecule has a bond to the face, going by distances.", "A ring has leant over, and binds the metal through its own carbons, so its values are unlike an upright layer's, which in BEEF-vdW is often the lower."]}}, {"molecules_per_nm²": 3.81, "area_per_molecule_Å²": 26.3, "molecules_in_the_cell": 2, "k_points": "5×7, and 4×5 in r²SCAN+rVV10", "energy_of_the_equation_per_molecule_eV": {"rev-vdW-DF2": -1.25, "r²SCAN+rVV10": -1.09, "optB88-vdW": -1.2, "BEEF-vdW": -0.35}, "energy_per_area_in_rev-vdW-DF2_eV_per_nm²": -4.7, "change_of_work_function_eV": {"rev-vdW-DF2": -2.16, "r²SCAN+rVV10": -2.29, "optB88-vdW": -2.15, "BEEF-vdW": -2.01}, "change_of_moment_per_molecule_μB": {"rev-vdW-DF2": -1.4, "r²SCAN+rVV10": -0.6, "optB88-vdW": -1.5, "BEEF-vdW": -1.1}, "work_function_of_the_clean_slab_eV": {"rev-vdW-DF2": 5.23, "r²SCAN+rVV10": 5.11, "optB88-vdW": 5.24, "BEEF-vdW": 5.14}, "tilt_of_each_tail_degrees": [89, 47], "thickness_Å": 4.4, "each_molecule's_bonds_to_the_face_Å": ["C–Co 2.05, C–Co 2.07, C–Co 2.07, N–Co 2.07, C–Co 2.08, C–Co 2.10, C–Co 2.14", "none"], "packings_relaxed_with_the_potential": 78, "DFT's_other_packings_above_it_eV_per_molecule": [0.2, 0.28], "doubts": ["Some of these results are doubtful; see the notes after them."], "notes_on_the_results": {"doubts": ["Not every molecule has a bond to the face, going by distances.", "A ring has leant over, and binds the metal through its own carbons, so its values are unlike an upright layer's, which in BEEF-vdW is often the lower."]}}, {"molecules_per_nm²": 3.17, "area_per_molecule_Å²": 31.5, "molecules_in_the_cell": 2, "k_points": "5×6, and 4×4 in r²SCAN+rVV10", "energy_of_the_equation_per_molecule_eV": {"rev-vdW-DF2": -1.33, "r²SCAN+rVV10": -1.2, "optB88-vdW": -1.29, "BEEF-vdW": -0.46}, "energy_per_area_in_rev-vdW-DF2_eV_per_nm²": -4.2, "change_of_work_function_eV": {"rev-vdW-DF2": -1.68, "r²SCAN+rVV10": -1.8, "optB88-vdW": -1.67, "BEEF-vdW": -1.55}, "change_of_moment_per_molecule_μB": {"rev-vdW-DF2": -1.3, "r²SCAN+rVV10": -0.6, "optB88-vdW": -1.3, "BEEF-vdW": -1.1}, "work_function_of_the_clean_slab_eV": {"rev-vdW-DF2": 5.23, "r²SCAN+rVV10": 5.14, "optB88-vdW": 5.24, "BEEF-vdW": 5.14}, "tilt_of_each_tail_degrees": [89, 56], "thickness_Å": 3.8, "each_molecule's_bonds_to_the_face_Å": ["C–Co 2.06, C–Co 2.08, C–Co 2.08, C–Co 2.09, N–Co 2.09, C–Co 2.12, C–Co 2.19", "none"], "packings_relaxed_with_the_potential": 57, "doubts": ["Some of these results are doubtful; see the notes after them."], "notes_on_the_results": {"doubts": ["Not every molecule has a bond to the face, going by distances.", "A ring has leant over, and binds the metal through its own carbons, so its values are unlike an upright layer's, which in BEEF-vdW is often the lower."]}}], "between_the_densities": {"molecules_per_nm²_with_the_lowest_energy_per_molecule": {"rev-vdW-DF2": 3.17, "r²SCAN+rVV10": 3.17, "optB88-vdW": 3.17, "BEEF-vdW": 3.17}, "one_density_is_within_0.05_eV_of_the_lowest_in_every_method": true, "energy_of_each_added_molecule_eV": {"from 3.17 to 3.81 per nm²": {"rev-vdW-DF2": -0.8, "r²SCAN+rVV10": -0.5, "optB88-vdW": -0.7, "BEEF-vdW": 0.2}, "from 3.81 to 4.76 per nm²": {"rev-vdW-DF2": -0.7, "r²SCAN+rVV10": -0.4, "optB88-vdW": -0.8, "BEEF-vdW": -0.1}}, "note": "An added molecule's energy is a small difference between two layers, which magnifies their errors several times."}, "structure_of_one_layer": {"molecules_per_nm²": 4.76, "cell_Å": [[-1.232, 6.4, 0.0], [-6.158, -2.133, 0.0], [0.0, 0.0, 30.0]], "atoms_Å": ["Co -4.93 1.42 1.00 held", "Co -3.69 0.71 3.00 held", "Co -4.94 1.42 5.02", "Co -3.70 0.71 6.92", "Co -6.16 3.56 1.00 held", "Co -4.93 2.84 3.00 held", "Co -6.18 3.55 4.99", "Co -4.90 2.86 6.88", "Co -2.46 1.42 1.00 held", "Co -1.23 0.71 3.00 held", "Co -2.45 1.43 5.03", "Co -1.25 0.69 7.05", "Co -3.69 3.56 1.00 held", "Co -2.46 2.84 3.00 held", "Co -3.67 3.57 5.01", "Co -2.49 2.85 7.01", "Co -3.69 -0.71 1.00 held", "Co -3.69 4.98 3.00 held", "Co -3.69 -0.71 5.01", "Co -3.79 4.98 7.03", "Co -6.16 -0.71 1.00 held", "Co -4.93 -1.42 3.00 held", "Co -6.19 -0.69 5.05", "Co -4.96 -1.43 6.90", "Co -1.23 3.56 1.00 held", "Co -6.16 0.71 3.00 held", "Co -1.22 3.55 5.06", "Co -6.11 0.72 7.06", "Co -2.46 5.69 1.00 held", "Co -1.23 4.98 3.00 held", "Co -2.47 5.68 5.06", "Co -1.18 5.00 7.00", "N -6.26 1.21 9.10", "C -7.43 2.02 8.93", "C -8.70 1.30 8.98", "C -9.90 2.12 8.97", "C -9.85 3.56 8.97", "C -8.58 4.27 8.99", "C -7.37 3.45 8.98", "H -5.46 1.72 9.49", "H -6.43 0.40 9.71", "H -8.72 0.37 9.57", "H -10.81 1.63 9.35", "H -10.74 4.11 9.30", "H -8.55 5.17 9.63", "H -6.45 3.92 9.36", "N -4.35 1.63 11.77", "C -5.25 0.65 12.21", "C -6.38 0.99 12.97", "C -7.32 0.02 13.32", "C -7.16 -1.31 12.92", "C -6.02 -1.65 12.18", "C -5.07 -0.69 11.83", "H -3.39 1.32 11.62", "H -4.39 2.51 12.28", "H -6.51 2.03 13.30", "H -8.18 0.31 13.93", "H -7.89 -2.07 13.21", "H -5.89 -2.69 11.84", "H -4.19 -0.98 11.24"]}, "run_times": ["rev-vdW-DF2 relaxation of a molecule in VASP, with the learned potential PET-MAD-S choosing the steps (14 atoms): 173 s on 32 vCPUs (AMD EPYC).", "single points of a molecule in VASP, in rev-vdW-DF2, optB88-vdW, BEEF-vdW (14 atoms): 214 s on 32 vCPUs (AMD EPYC).", "single points of a molecule in VASP, in r²SCAN+rVV10 (14 atoms): 139 s on 32 vCPUs (AMD EPYC).", "search over packings with the learned potential PET-MAD-S and D3, 7 runs (60 to 76 atoms): 261 to 597 s each on 32 vCPUs (AMD EPYC, Intel Xeon).", "rev-vdW-DF2 relaxation in VASP, with the learned potential PET-MAD-S choosing the steps, 10 runs (60 to 76 atoms): 2,620 to 10,471 s each on 32 vCPUs (AMD EPYC, Intel Xeon).", "rev-vdW-DF2 relaxation in VASP, with the learned potential PET-MAD-S choosing the steps, 16 runs (24 to 48 atoms): 1,848 to 9,720 s each on 16 vCPUs (AMD EPYC, Intel Xeon).", "single points in VASP, in rev-vdW-DF2, optB88-vdW, BEEF-vdW, with spin, 6 runs (32 to 76 atoms): 4,391 to 9,740 s each on 32 vCPUs (AMD EPYC, Intel Xeon).", "single points in VASP, in r²SCAN+rVV10, with spin, 6 runs (32 to 76 atoms): 6,834 to 14,580 s each on 32 vCPUs (AMD EPYC, Intel Xeon).", "search over packings with the learned potential PET-MAD-S and D3, 2 runs (38 atoms): 159 to 284 s each on 16 vCPUs (Intel Xeon)."]}